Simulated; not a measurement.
{"formula": "Sr3LaB24", "space_group": "Cmmm", "property": "Bader charges", "method": {"name": "r²SCAN, with Bader's analysis of the density", "program": "our DFT code", "known_error": "In our tests on over 100 crystals, our DFT code's and VASP's mean charges of an element differed by 0.01 e in the median, and by about 0.3 e at most, in perchlorates, where our DFT code's match a calculation with all the electrons."}, "notes": ["Sites are numbered by element in the order of the structure's list, and are given only where an element's atoms differ by 0.05 e or more.", "A Bader charge is not an oxidation state: in a salt it's usually smaller, and in an alloy it also counts how the atoms share the space.", "Our own script averages the atoms' charges, and gives any maximum of the density on a bond between two like atoms of a non-metal or metalloid to those atoms.", "Electrons between the atoms, as in an electride, count as an atom's unless the density has a maximum there."], "structure": {"cell": {"a": 8.351, "b": 11.811, "c": 5.904}, "sites": [["Sr", "2a", 0, 0, 0], ["Sr", "4j", 0, 0.2491, 0.5], ["La", "2b", 0.5, 0, 0], ["B", "4h", 0.1014, 0, 0.5], ["B", "4h", 0.3991, 0, 0.5], ["B", "8p", 0.1011, 0.2496, 0], ["B", "16r", 0.2496, 0.3244, 0.1489], ["B", "16r", 0.2495, 0.4256, 0.3511]], "relaxed_in": "r²SCAN", "starting_structure": "a guess, made by putting other elements into another crystal's structure, and relaxing or resizing it with learned potentials"}, "values": {"mean_charges_e": {"Sr": 1.52, "La": 1.86, "B": -0.27}, "charges_of_unlike_sites_e": {"B1": -0.24, "B2": -0.29, "B3": -0.27, "B4": -0.27, "B5": -0.27}, "mean_basin_volumes_Å3": {"Sr": 16.6, "La": 19.9, "B": 9.2}}, "ground_state": {"method": "r²SCAN", "program": "our DFT code", "energy_above_hull_meV_per_atom": 0, "magnetic_order": "none"}, "run_times": {"this_property": ["Our DFT code, r²SCAN single point with Bader charges (28 atoms, 288 k-points): 19 s on 16 vCPUs (AMD EPYC)."]}}